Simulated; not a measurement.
{"material": "amorphous C₄₉Si₄₀B₁₁ at 1.547 g/cm³", "nominal_atomic_percent": {"B": 11.0, "C": 49.0, "Si": 40.0}, "how_its_cells_were_made": "Learned potentials, and not DFT, cooled six melts of 100 to 160 atoms. What became of them is those potentials' outcome in so small a cell, and needn't hold for a real film.", "remarks": ["Some of these results are doubtful; see the notes after them."], "no_result": "Its thermal conductivity was to be calculated by the theory of Allen and Feldman, in r²SCAN+rVV10 by the DFT code. Our mean needs 3 amorphous cells with a value, and it had 0.", "notes_on_the_results": {"remarks": ["4 of the 6 melts ended with crystallites or stacked layers, and are left out.", "At this density 2 of the 6 melts ended with a large hole, or with no network that runs through the cell in all three directions, and are left out."]}}